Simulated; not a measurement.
{"formula": "FrHTe", "space_group": "Amm2", "property": "Bader charges", "method": {"name": "r²SCAN+rVV10, with Bader's analysis of the density", "program": "our DFT code", "known_error": "In our tests on over 100 crystals, our DFT code's and VASP's mean charges of an element differed by 0.01 e in the median, and by about 0.3 e at most, in perchlorates, where our DFT code's match a calculation with all the electrons."}, "notes": ["A Bader charge is not an oxidation state: in a salt it's usually smaller, and in an alloy it also counts how the atoms share the space.", "Our own script averages the atoms' charges, and gives any maximum of the density on a bond between two like atoms of a non-metal or metalloid to those atoms.", "The values leave out spin–orbit coupling.", "The remaining notes are on the crystal's structure and ground state.", "Nearly all the compounds of Fr from which the hull is built are copies of like elements' compounds, so a missing competing phase is likelier than usual.", "Without spin–orbit coupling, a narrow gap in r²SCAN+rVV10 of a compound of Sb, Te, Hg or Tl can be too wide as well as too narrow."], "structure": {"cell": {"a": 6.507, "b": 6.161, "c": 10.9}, "sites": [["Fr", "2a", 0, 0, 0], ["Fr", "2b", 0.5, 0, 0.3381], ["H", "4d", 0, 0.0611, 0.3028], ["Te", "4c", 0.2839, 0, 0.669]], "relaxed_in": "r²SCAN+rVV10", "starting_structure": "a guess, made by putting other elements into another crystal's structure, with its cell estimated from like compounds, by learned potentials and a fit to DFT's volumes"}, "values": {"mean_charges_e": {"Fr": 0.77, "H": -0.02, "Te": -0.75}, "mean_basin_volumes_Å3": {"Fr": 45.6, "H": 8.8, "Te": 51.4}}, "ground_state": {"method": "r²SCAN+rVV10", "program": "our DFT code", "energy_above_hull_meV_per_atom": 13, "magnetic_order": "none"}, "notes_on_the_results": {"notes": ["The basins leave out 3% of the cell, where the density is under 0.001 electrons per bohr³."]}, "run_times": {"this_property": ["Our DFT code, r²SCAN+rVV10 single point with Bader charges (6 atoms, 180 k-points): 49 s on 4 vCPUs (Intel Xeon)."]}}